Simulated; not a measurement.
{"formula": "Nb3P6TeO24", "space_group": "R3", "property": "effective masses", "method": {"name": "r²SCAN without spin–orbit coupling or phonons, as the bare bands' conductivity masses, averaged over each edge's carriers at 300 K", "program": "The DFT code and BoltzTraP2 26.3.1", "known_error": "We have no test on magnets or on bands as narrow as its electrons' and holes', whose masses depend strongly on the functional, and whose real carriers often hop as small polarons."}, "notes": ["A carrier's mass is the harmonic mean over directions.", "The distance to the next band is the least at one k-point, among the states within 0.1 eV of the edge.", "A density-of-states mass is that of one band with both spins which would hold as many carriers.", "Spin–orbit coupling on its heavy atoms can change the masses markedly.", "The moments are held in their order, which a real crystal may have lost at 300 K. Another order, even of nearly the same energy, can halve or double a heavy mass.", "Coordinates of k are in the reciprocal axes of the conventional cell.", "The remaining notes are on the crystal's structure and ground state.", "r²SCAN can choose the wrong magnetic order, or give one to a crystal that really has none."], "caution": "Some of these results are doubtful; see the notes after them.", "structure": {"cell": {"a": 8.745, "c": 22.347}, "sites": [["Nb", "3a", 0, 0, 0], ["Nb", "3a", 0, 0, 0.2158], ["Nb", "3a", 0, 0, 0.4968], ["P", "9b", -0.0025, 0.2804, 0.6065], ["P", "9b", 0.0161, 0.7344, 0.1055], ["Te", "3a", 0, 0, 0.7128], ["O", "9b", 0.0123, 0.1893, 0.5498], ["O", "9b", 0.0194, 0.8306, 0.1636], ["O", "9b", 0.0751, 0.8601, 0.0521], ["O", "9b", 0.0777, 0.8333, 0.7642], ["O", "9b", 0.1449, 0.476, 0.9305], ["O", "9b", 0.1556, 0.6765, 0.1142], ["O", "9b", 0.187, 0.45, 0.325], ["O", "9b", 0.1751, 0.4437, 0.619]], "relaxed_in": "r²SCAN", "starting_structure": "a guess, made by putting other elements into another crystal's structure, and relaxing or resizing it with learned potentials"}, "values": {"electron_mass_mₑ": 5.6, "electron_masses_by_direction_mₑ": {"in the ab plane": 5.2, "along c": 6.8}, "electron_density_of_states_mass_mₑ": 5.9, "effective_density_of_conduction_states_at_300_K_per_cm3": 3.6e+20, "conduction_bottom_at": "near k = (0.13, 0.15, 0.07)", "distance_to_the_next_conduction_band_of_its_spin_eV": 0.02, "distance_to_the_conduction_bottom_of_the_other_spin_eV": 0.12, "hole_mass_mₑ": 13, "hole_masses_by_direction_mₑ": {"in the ab plane": 20, "along c": 8.1}, "hole_density_of_states_mass_mₑ": 8.4, "effective_density_of_valence_states_at_300_K_per_cm3": 6.2e+20, "valence_top_at": "near k = (0.13, 0.15, 0.07)", "distance_to_the_next_valence_band_of_its_spin_eV": 2.58, "distance_to_the_valence_top_of_the_other_spin_eV": 2.66}, "ground_state": {"method": "r²SCAN", "program": "dft", "energy_above_hull_meV_per_atom": 14, "magnetic_order": "ferromagnetic"}, "notes_on_the_results": {"notes": ["HSE06 puts the conduction bottom at Γ, so the electrons' masses may differ from these.", "HSE06 puts the valence top at Γ, so the holes' masses may differ from these.", "The gap of these bands, 0.22 eV, is well under HSE06's, 1.12, but HSE06 can overstate the gaps of such compounds, so either may be the nearer.", "The real crystal may be a metal, without these band edges.", "The remaining notes are on the crystal's structure and ground state.", "Without a U, the gap in r²SCAN of a compound with moments on an open d shell can be several times too narrow."]}, "run_times": {"this_property": ["r²SCAN single point with band energies, 6 runs (34 atoms, 98 k-points, spin-polarised): from 36 s (bands at 2 k-points) to 6.3 min (bands at 320 k-points) on 16 vCPUs (AMD EPYC), summing to 16 min.", "BoltzTraP2, band interpolation and Boltzmann transport (34 atoms, 12 bands, 185 irreducible k-points): 8 s on 4 vCPUs (AMD EPYC).", "Together these used 4.4 vCPU-hours."]}}